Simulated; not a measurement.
{"property": "nucleation of a metal on a surface: a small cluster, flat against heaped", "metal": "Mg", "atoms": 5, "substrate": "graphene", "series": ["Mg clusters on graphene, by the number of atoms", "Clusters of 5 atoms on graphene, by the metal", "Clusters of 5 Mg atoms, by the substrate"], "slab": "It's one free-standing layer. Its cell has 50 atoms.", "method": "Plane-wave PAW DFT, with a dipole correction, a 4×4 k-mesh and 0.05 eV of Gaussian smearing, from which the energies are extrapolated to none. r²SCAN+rVV10 (cutoff 450 eV) chose the structures. PBEsol (420 eV) and rev-vdW-DF2 (420 eV) relaxed those again wherever they give a value, with no wider search. Each of these has its own lattice constant. In the DFT code each final energy had a search for lower electronic states with collinear spins, which doesn't try every magnetic order. There is no spin–orbit, zero-point or thermal term, and no vibrations were calculated. The free atom is in each method's lowest state, which needn't be the real atom's.", "search": "The learned potentials PET-MAD-S v1.6.0 and PET-OMat-S v1.0.0 (with D3) and a third one relaxed 470 random, grown and altered starts, and any that split or came within 4.3 Å of its periodic image was dropped. r²SCAN+rVV10 at 450 eV on a 2×2 k-mesh shifted off Γ began to relax 22 of their low structures, and went on with 8, of which 4 had the full settings. A potential also chose some of the relaxations' steps, but every structure here ends on DFT's own forces (at most 0.06 eV/Å, or 0.08 in the other relaxed methods).", "definitions": "A cluster is heaped if an atom sits on top of others, or stands over 1.2 Å above one and clearly further from the slab, so an upright one counts. Any other is called flat, and can be tilted, puckered or even three-dimensional. Either may be a saddle. One under which a bond of the slab has parted counts apart, as reacted. Reactions, alloying and defects weren't searched for. But for their difference, the energies are of the lower of flat and heaped, and a positive binding is a gain.", "known_errors": "This method missed our own marks against measurements. In r²SCAN+rVV10, dimers' binding on metals had a median error of 47% (0.09 eV; always guessing the measured median gives 34%), too strong in 6 of 14, with the right sign in 10 of 11 changes over 0.1 eV. Lone atoms' binding, nearly all on metals, had a median error of 26% (0.53 eV; always guessing the measured median gives 15%), too strong in 21 of 26, with the right sign in 48 of 62 changes over 0.1 eV. Whether the flat cluster of six is the lower gave the observed wetting in 50 of 59 pairs, and wrongly said 'wets' in 9 and 'does not wet' in 0, while guessing that metals alone are wetted gets 50. No nitride, silica or passivated face was among these. A search of twice the effort from another seed, on 25 random pairs of this sort, ended over 0.1 eV lower for 8 of 129 structures and as much higher for 1 (by at most 1.2 eV, or 11% of that one's binding against free atoms). It found 6 forms that the first hadn't, and missed 3. With a denser mesh (and a metal one layer thicker) or a wider sheet, the binding per atom of 12 clusters of four against free atoms moved by at most 0.09 eV (2%). Heaped less flat moved by at most 0.11 eV (10% of its mean size), but for one case whose new search missed the lowest heap, by 2.0 eV.", "doubts": ["Some of these results are doubtful; see the notes after them."], "energies_eV": {"heaped less flat, for the whole cluster (positive if flat is lower)": {"r²SCAN+rVV10": -0.64, "PBEsol": -0.56}, "binding per atom, against lone adatoms": {"r²SCAN+rVV10": 0.47, "PBEsol": 0.5, "rev-vdW-DF2": 0.22}, "binding of the last atom, against a lone adatom": {"r²SCAN+rVV10": 0.78, "PBEsol": 0.75, "rev-vdW-DF2": 0.26}, "energy per atom over the bulk metal": {"r²SCAN+rVV10": 1.2, "PBEsol": 1.16, "rev-vdW-DF2": 0.99}, "binding per atom, against free atoms": {"r²SCAN+rVV10": 0.61, "PBEsol": 0.55, "rev-vdW-DF2": 0.38}, "binding against two clusters, of 3 and 2 atoms": {"r²SCAN+rVV10": 1.68, "PBEsol": 1.65, "rev-vdW-DF2": 0.86}}, "agreement_on_the_sign": {"heaped less flat, for the whole cluster (positive if flat is lower)": "all 2 methods agree", "binding per atom, against lone adatoms": "all 3 methods agree"}, "changes_of_form": ["In rev-vdW-DF2 the flat cluster came too near its periodic image."], "structures_in_r²SCAN+rVV10": {"surface_cell_ang": [[12.27, 0.0], [6.14, 10.63]], "flat": {"shape": "planar", "raised_atoms": 0, "distances_between_neighbours_ang": [3.0, 3.0, 3.05, 3.21, 3.22, 3.37, 3.39], "each_atom's_nearest_in_the_slab_ang": ["C 3.17, C 3.23, C 3.36, C 3.47, C 3.59, C 3.64", "C 3.33", "C 2.91, C 2.96, C 3.09, C 3.20, C 3.32", "C 3.41", "C 2.86, C 2.88"], "heights_over_the_clean_slab's_highest_atom_but_H_ang": [3.01, 3.26, 2.75, 3.21, 2.78], "largest_move_of_a_slab_atom_but_H_ang": 0.05, "atoms'_Hirshfeld_moments_muB": [0.1, -0.2, -0.2, -0.2, -0.2], "moment_of_the_cell_muB": -1.0, "work_function_eV": 2.99, "binding_within_the_cluster_lifted_off_and_frozen_eV": 1.34, "binding_of_that_frozen_cluster_to_the_slab_eV": 1.1, "distance_to_its_periodic_image_ang": 5.6, "atoms_from_its_middle_ang": ["Mg -0.03 1.32 0.01", "Mg 1.56 -1.46 0.26", "Mg -3.36 0.76 -0.25", "Mg -1.49 -1.54 0.21", "Mg 3.32 0.93 -0.22"], "nearest_slab_atoms_ang": ["C 3.25 1.62 -3.00", "C 3.25 0.19 -3.01", "C -4.11 0.19 -3.00", "C -4.11 1.62 -2.98", "C -2.88 -0.52 -3.03", "C 0.80 1.62 -3.04", "C -2.88 2.33 -3.00", "C -0.43 2.32 -3.03", "C 4.48 2.32 -2.98", "C -1.66 0.20 -3.05", "C 2.03 -1.93 -3.01", "C 4.48 -0.52 -2.99", "C 0.80 0.20 -3.05", "C -1.66 1.61 -3.03", "C 2.02 2.33 -3.02"]}, "heaped": {"shape": "three-dimensional", "raised_atoms": 3, "distances_between_neighbours_ang": [2.92, 2.98, 2.98, 3.0, 3.04, 3.04, 3.14, 3.15, 3.21], "each_atom's_nearest_in_the_slab_ang": ["C 4.67", "C 4.69", "C 2.58, C 2.65, C 2.66, C 2.80, C 2.81, C 2.88", "C 5.16", "C 2.54, C 2.74"], "heights_over_the_clean_slab's_highest_atom_but_H_ang": [4.54, 4.6, 2.26, 5.09, 2.48], "largest_move_of_a_slab_atom_but_H_ang": 0.09, "bader_charge_e": 1.08, "atoms'_Hirshfeld_moments_muB": [0.0, 0.0, 0.0, 0.5, 0.3], "moment_of_the_cell_muB": 1.0, "work_function_eV": 3.16, "binding_within_the_cluster_lifted_off_and_frozen_eV": 2.0, "binding_of_that_frozen_cluster_to_the_slab_eV": 1.07, "distance_to_its_periodic_image_ang": 8.5, "atoms_from_its_middle_ang": ["Mg -1.50 -0.42 0.75", "Mg 0.92 1.21 0.81", "Mg 0.61 -0.86 -1.53", "Mg 1.13 -1.72 1.29", "Mg -1.17 1.79 -1.31"], "nearest_slab_atoms_ang": ["C -1.55 1.78 -3.82", "C -0.32 -0.35 -3.88", "C -0.33 -1.77 -3.84", "C 0.91 0.37 -3.87", "C -0.32 2.50 -3.82", "C 0.91 -2.48 -3.81", "C 2.14 -0.34 -3.83", "C 2.14 -1.77 -3.80", "C -1.56 0.36 -3.86", "C -2.78 2.49 -3.78", "C 0.91 1.79 -3.85", "C -0.32 3.91 -3.79"]}}, "lone_adatom": {"binding_against_the_free_atom_eV": {"r²SCAN+rVV10": 0.14, "PBEsol": 0.06, "rev-vdW-DF2": 0.15}, "in_r²SCAN+rVV10": {"each_atom's_nearest_in_the_slab_ang": ["C 3.87"], "heights_over_the_clean_slab's_highest_atom_but_H_ang": [3.6], "largest_move_of_a_slab_atom_but_H_ang": 0.02, "bader_charge_e": 0.06, "atoms'_Hirshfeld_moments_muB": [0.0], "moment_of_the_cell_muB": 0.0, "work_function_eV": 4.33}}, "free_atom's_unpaired_electrons": {"r²SCAN+rVV10": 0.0, "PBEsol": 0.0, "rev-vdW-DF2": 0.0}, "bulk_metal_cohesive_energy_eV": {"r²SCAN+rVV10": 1.82, "PBEsol": 1.72, "rev-vdW-DF2": 1.37}, "clean_slab_in_r²SCAN+rVV10": {"work_function_eV": 4.27}, "other_runs": "Those of the lone adatom, the clean slab and the other references are in this pair's record of two atoms, and each smaller cluster's in its own.", "notes_on_the_results": {"doubts": ["With 4 and 5 Mg a learned potential gave a lower structure that came too near its periodic image, such as an endless chain, so a larger cell may hold a lower and longer shape."]}, "run_times": ["relaxations with a learned potential, and not DFT, 5 runs (55 atoms): 2 to 16 s each on one shared H100.", "search for a cluster's structures on the learned potential PET-MAD-S v1.6.0 (55 atoms): 454 s on 8 vCPUs (AMD EPYC).", "search for a cluster's structures on the learned potential PET-OMat-S v1.0.0 (55 atoms): 385 s on 8 vCPUs (AMD EPYC).", "r²SCAN+rVV10 points of a first look at a cluster, in the DFT code, 8 runs (55 atoms): 70 to 191 s each on 8 vCPUs (AMD EPYC, AMD EPYC 9755, Intel Xeon).", "r²SCAN+rVV10 points of a first look at a cluster (first steps chosen on PET-MAD-S v1.6.0, corrected to them), in the DFT code, 5 runs (55 atoms): 84 to 138 s each on 8 vCPUs (AMD EPYC, AMD EPYC 9755, Intel Xeon).", "r²SCAN+rVV10 points of a first look at a cluster (first steps chosen on PET-OMat-S v1.0.0, corrected to them), in the DFT code, 9 runs (55 atoms): 103 to 165 s each on 8 vCPUs (AMD EPYC, AMD EPYC 9755, Intel Xeon).", "r²SCAN+rVV10 points that relax a cluster, in the DFT code, 3 runs (55 atoms): 139 to 364 s each on 8 vCPUs (AMD EPYC, AMD EPYC 9755, Intel Xeon).", "r²SCAN+rVV10 points that relax a cluster (first steps chosen on PET-OMat-S v1.0.0, corrected to them), in the DFT code, 3 runs (55 atoms): 120 to 352 s each on 8 vCPUs (AMD EPYC, Intel Xeon).", "r²SCAN+rVV10 points that relax a cluster (first steps chosen on PET-MAD-S v1.6.0, corrected to them), in the DFT code, 2 runs (55 atoms): 47 to 259 s each on 8 vCPUs (AMD EPYC 9755, Intel Xeon).", "r²SCAN+rVV10 points that relax a cluster, with the search for lower states (first steps chosen on PET-OMat-S v1.0.0, corrected to them), in the DFT code, 2 runs (55 atoms): 371 to 372 s each on 16 vCPUs (AMD EPYC).", "r²SCAN+rVV10 points that relax a cluster, with the search for lower states, in the DFT code, 2 runs (55 atoms): 225 to 233 s each on 16 vCPUs (AMD EPYC).", "PBEsol points that relax a cluster, with the search for lower states (first steps chosen on PET-OMat-S v1.0.0, corrected to them), in the DFT code (55 atoms): 510 s on 16 vCPUs (Intel Xeon).", "rev-vdW-DF2 points that relax a cluster, with the search for lower states (first steps chosen on PET-OMat-S v1.0.0, corrected to them), in the DFT code (55 atoms): 637 s on 16 vCPUs (Intel Xeon).", "r²SCAN+rVV10 single points of a cluster lifted off its slab, with the search for lower states, in the DFT code, 2 runs (5 atoms): 109 to 261 s each on 8 vCPUs (AMD EPYC 9755, Intel Xeon).", "PBEsol points that relax a cluster, with the search for lower states, in the DFT code (55 atoms): 230 s on 16 vCPUs (Intel Xeon 6975P-C).", "rev-vdW-DF2 points that relax a cluster, with the search for lower states, in the DFT code (55 atoms): 408 s on 16 vCPUs (AMD EPYC)."]}